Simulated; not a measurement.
{"material": "R32 Ni₃Se₂(10-11) on P-4m2 Ga₂AsP(100) [zincblende (110)]", "family": "metals on semiconductors and insulators", "design": {"substrate": "Ga2AsP", "film": "Ni3Se2", "fit": 1}, "method": "One abrupt interface between two stoichiometric slabs in vacuum, at 0 K, with the film strained to the substrate. Indices are on the axes of each space group's standard setting. Each crystal was relaxed beforehand in r²SCAN+rVV10 in VASP. The learned potential PET-MAD ranked its faces and endings, and with D3 chose the arrangement, and but for magnetic metals and some other magnets set the film's thinning and inner displacements and each slab's far face, which DFT holds as they are. r²SCAN+rVV10 in our DFT code (PAW, 480 eV, dipole correction) relaxed up to 6 Å on each side of the interface, and the same atoms of each slab alone, for up to three pairs of endings. The values are those of the pair with the highest work of separation less the cost of its two cuts, which is the potential's less what the bare slabs gain in DFT. Band edges are those of the unstrained bulk crystals in HSE06, plus any spin–orbit shift from r²SCAN in VASP, lined up by the atoms' potentials in each slab's middle, and followed to the interface along any field there.", "check_against_measurements": {"summary": "The barriers were compared with published measurements on 249 pairs, whatever face was measured and with a pair's two barriers related by its measured gap, and were 0.45 eV off for electrons and 0.53 for holes (root mean square), with the largest misses on wide gaps. Their differences between two substrates under one metal beat predicting none, though for electrons only narrowly without the gaps of over 5 eV, but those between two metals on one substrate didn't: they were 0.44 eV off against 0.38, though 70% of those measured at 0.2 eV or more had the right sign. The works were compared with those of 62 pairs, mostly from liquid drops on ceramics or glass and then raised by 28% (the median by which the solid metals' calculated surface energies exceed their liquids' measured surface tensions), and were 0.76 J/m² too high on average, most of all on nitrides, SiC and diamond, and their differences were worse than predicting none (1.04 against 0.54 J/m²). The dipole is unchecked. Where two metals' barriers were calculated to differ by 0.65 eV or more, the measured difference was typically a third of that, so a ranking of metals is the calculation's, and may not hold in real contacts. The 25 electron barriers that were calculated at 0.6 eV or less, with 1.5 eV or more for holes, were 0.5 eV too low on average. About a fifth of the library was added after this comparison: most of its magnets, ordered alloys and semimetals, every crystal of over 24 atoms, and those with Pr, Nd or a noble gas. Eleven electron barriers with those metals, seven of them Cr's, were then 0.77 eV off, or 0.43 without Cr on BN, which was 2.2 eV too low. Three more were stopped unfinished.", "properties": {"electron barrier": {"bar": "missed, with an error in a change of substrate of 0.63 eV, against a bar of 0.40 and 1.31 for predicting no change", "least_change_taken_as_resolved": "0.65 eV"}, "hole barrier": {"bar": "missed, with an error in a change of substrate of 0.80 eV, against a bar of 0.40 and 1.71 for predicting no change", "least_change_taken_as_resolved": "0.8 eV"}}, "failed": {"a barrier's change between two metals on one substrate": "an error of 0.44 eV, against a bar of 0.40 and 0.38 for predicting no change", "work of separation": "an error in a change of 1.04 J/m², against a bar of 0.45 and 0.54 for predicting no change"}}, "known_limit": "Against measurements of liquid metals on crystals with a gap, this method's works of separation did worse than predicting no change. They are those of ideal, clean faces, and can be many times the measured ones, above all on diamond, SiC and nitrides.", "warnings": ["Under this face, Ga₂AsP's ordered cell has planes with unlike shares of As and P, where a random alloy's are alike. So its bare levels and the values belong to this ordering and ending, and needn't be the alloy's.", "Ga₂AsP is a small ordered cell, which stands for a crystal whose mixed atoms are usually disordered. Its gap and band edges may differ from a random one's by a few tenths of an eV.", "Nothing tests how far the two crystals would react in time, or whether this interface could be grown. Other faces, endings or oxygen contents can give very different values."], "substrate": {"formula": "Ga2AsP", "space_group": "P-4m2", "lattice_lengths_A": [3.912, 3.912, 5.561], "face": "(100)", "cells_in_the_ending": 1, "outer_planes_before_relaxing": "GaP, GaAs at 2.0 Å", "on_the_relaxed_bare_face": "each element's outermost atom lies at a depth of 0.0 Å for P, 0.5 Å for Ga and 2.1 Å for As", "hse06_gap_eV": 1.76, "r2scan_rvv10_gap_without_spin_orbit_coupling_eV": 1.45, "spin_orbit_coupling_included": true, "bare_ionisation_energy_eV": 5.4, "bare_electron_affinity_eV": 3.64}, "film": {"formula": "Ni3Se2", "space_group": "R32", "lattice_lengths_A": [5.96, 5.96, 7.173], "face": "(10-11)", "cells_in_the_ending": 1, "outer_planes_before_relaxing": "NiSe, Ni at 1.1 Å, NiSe at 2.1 Å", "on_the_relaxed_bare_face": "each element's outermost atom lies at a depth of 0.0 Å for Se and 0.3 Å for Ni", "note": "The lattice lengths are the unstrained crystal's, and the bare levels the strained film's.", "bare_work_function_eV": 4.64}, "fit": "6 cells of Ni₃Se₂(10-11) on 5 of Ga₂AsP(100), with [2-31-1] along [02-1], in 108.8 Å² and 210 atoms; the film is strained by +3.9% and −0.6% in the plane and −1.4% along its normal", "values": {"electron_barrier_eV": 1.21, "hole_barrier_eV": 0.55, "work_of_separation_J_per_m2": 0.78, "shortest_distance_across_A": 2.23, "interface_dipole_eV": -0.21}, "standard_errors": {}, "definitions": {"electron_barrier_eV": "The substrate's conduction edge less the Fermi level.", "hole_barrier_eV": "The Fermi level less the substrate's valence edge.", "work_of_separation_J_per_m2": "The energy to part the interface into two relaxed slabs, with the film still strained.", "shortest_distance_across_A": "The shortest distance between an atom of the substrate and one of the film.", "interface_dipole_eV": "How far joining raises the film's levels against the substrate's, from where a common vacuum level puts them."}, "search": ["the learned potential PET-MAD, with D3's dispersion, relaxed 32 placings of 2 pairs of endings, and has a work of separation of 0.87 J/m² for this one", "Ga₂AsP ends, before relaxing and in one cell of its face, in GaP, GaAs at 2.0 Å", "Ni₃Se₂ ends, before relaxing and in one cell of its face, in NiSe, Ni at 1.1 Å, NiSe at 2.1 Å", "Ga₂AsP's indices are on its ordered cell's axes, and its (100) is the (110) face of its parent zincblende", "Ni₃Se₂ is chiral, and the search may have laid it in either hand"], "other_endings": ["in the same DFT with Ga₂AsP ending in GaAs, GaP at 2.0 Å, which ranks 0.18 J/m² behind: electron barrier 1.11 eV, hole barrier 0.65 eV, dipole −0.09 eV and work of separation 0.59 J/m², with a bare ionisation energy of 5.38 eV for Ga₂AsP and Ni–As nearest across (its joined cell's furthest atom, of Ga, moved 0.50 Å)"], "bonding": "shortest distance across 2.23 Å (Ni–P, the film's atom first); contacts within 1.17 times their covalent radii and 0.7 Å of both atoms' shortest: Ni–P 3.7 per nm² at 2.23–2.27 Å, Ni–Ga 3.7 per nm² at 2.38–2.54 Å, Se–P 1.8 per nm² at 2.57–2.64 Å, Se–Ga 1.8 per nm² at 2.58–2.76 Å", "structure": {"cell_A": [[-7.824, 5.561, 0.0], [-3.912, -11.122, 0.0], [0.0, 0.0, 48.0]], "symbols": "Ga As Ga P Ga As Ga P Ga As Ga P Ga As Ga P Ga As Ga P Ga As Ga P Ga As Ga P Ga As Ga P Ga As Ga P Ga As Ga P Ga As Ga P Ga As Ga P Ga As Ga P Ga As Ga P Ga As Ga P Ga As Ga P Ga As Ga P Ga As Ga P Ga As Ga P Ga As Ga P Ga As Ga P Ga As Ga P Ga As Ga P Ga As Ga P Ga As Ga P Ga As Ga P Ga As Ga P Ga As Ga P Ga As Ga P Ga As Ga P Se Ni Ni Ni Se Se Ni Ni Ni Se Se Ni Ni Ni Se Se Ni Ni Ni Se Se Ni Ni Ni Se Se Ni Ni Ni Se Se Ni Ni Ni Se Se Ni Ni Ni Se Se Ni Ni Ni Se Se Ni Ni Ni Se Se Ni Ni Ni Se Se Ni Ni Ni Se Se Ni Ni Ni Se Se Ni Ni Ni Se Se Ni Ni Ni Se Se Ni Ni Ni Se Se Ni Ni Ni Se Se Ni Ni Ni Se", "substrate_atoms": 120, "positions_from_the_learned_potential_A": [[-5.87, -1.01, 7.58], [-7.82, -5.39, 6.85], [-7.82, -4.13, 8.97], [-5.86, -2.78, 9.12], [-5.86, -1.41, 11.07], [-7.82, -5.52, 11.01], [-7.82, -4.12, 12.99], [-5.87, -2.78, 12.99], [-5.87, -1.44, 14.95], [-7.82, -5.56, 14.95], [-7.82, -4.12, 16.91], [-5.87, -2.78, 16.91], [-5.87, -1.44, 18.86], [-7.82, -5.56, 18.86], [-7.82, -4.12, 20.82], [-5.87, -2.78, 20.82], [-5.87, -1.44, 22.77], [-7.82, -5.56, 22.77], [-7.8, -4.13, 24.71], [-5.86, -2.8, 24.69], [-5.86, -1.44, 26.61], [-7.79, -5.62, 26.63], [-7.75, -4.18, 28.53], [-5.81, -2.9, 28.44], [-9.78, -6.57, 7.58], [-7.82, 0.17, 6.85], [-7.82, 1.43, 8.97], [-5.86, 2.78, 9.12], [-5.86, 4.15, 11.07], [-7.82, 0.04, 11.01], [-7.82, 1.44, 12.99], [-5.87, 2.78, 12.99], [-5.87, 4.12, 14.95], [-7.82, 0.0, 14.95], [-7.82, 1.44, 16.91], [-5.87, 2.78, 16.91], [-5.87, 4.12, 18.86], [-7.82, 0.0, 18.86], [-7.82, 1.44, 20.82], [-5.87, 2.78, 20.82], [-5.87, 4.12, 22.77], [-7.82, 0.0, 22.77], [-7.84, 1.44, 24.74], [-5.89, 2.78, 24.7], [-9.81, -6.92, 26.58], [-7.79, 0.01, 26.72], [-7.78, 1.77, 28.4], [-5.92, 3.14, 28.62], [-1.96, -1.01, 7.58], [-3.91, -5.39, 6.85], [-3.91, -4.13, 8.97], [-1.95, -2.78, 9.12], [-1.95, -1.41, 11.07], [-3.91, -5.52, 11.01], [-3.91, -4.12, 12.99], [-1.96, -2.78, 12.99], [-1.96, -1.44, 14.95], [-3.91, -5.56, 14.95], [-3.91, -4.12, 16.91], [-1.96, -2.78, 16.91], [-1.96, -1.44, 18.86], [-3.91, -5.56, 18.86], [-3.91, -4.12, 20.82], [-1.96, -2.78, 20.82], [-1.96, -1.44, 22.77], [-3.91, -5.56, 22.77], [-3.9, -4.13, 24.73], [-1.97, -2.74, 24.79], [-2.04, -1.38, 26.79], [-3.91, -5.7, 26.63], [-3.83, -4.12, 28.38], [-2.0, -2.76, 28.71], [-5.87, -6.57, 7.58], [-3.91, 0.17, 6.85], [-3.91, 1.43, 8.97], [-5.86, -8.34, 9.12], [-5.86, -6.97, 11.07], [-3.91, 0.04, 11.01], [-3.91, 1.44, 12.99], [-5.87, -8.34, 12.99], [-5.87, -7.0, 14.95], [-3.91, 0.0, 14.95], [-3.91, 1.44, 16.91], [-5.87, -8.34, 16.91], [-5.87, -7.0, 18.86], [-3.91, 0.0, 18.86], [-3.91, 1.44, 20.82], [-5.87, -8.34, 20.82], [-5.87, -7.0, 22.77], [-3.91, 0.0, 22.77], [-3.93, 1.42, 24.75], [-5.88, -8.37, 24.72], [-5.89, -7.1, 26.72], [-3.99, 0.04, 26.75], [-4.26, 1.39, 28.8], [-5.99, -8.64, 28.56], [-9.78, -1.01, 7.58], [-3.91, -10.95, 6.85], [-3.91, -9.69, 8.97], [-9.78, -2.78, 9.12], [-9.78, -1.41, 11.07], [-3.91, -11.08, 11.01], [-3.91, -9.68, 12.99], [-9.78, -2.78, 12.99], [-9.78, -1.44, 14.95], [0.0, 0.0, 14.95], [-3.91, -9.68, 16.91], [-9.78, -2.78, 16.91], [-9.78, -1.44, 18.86], [0.0, 0.0, 18.86], [-3.91, -9.68, 20.82], [-9.78, -2.78, 20.82], [-9.78, -1.44, 22.77], [0.0, 0.0, 22.77], [-3.93, -9.69, 24.74], [-9.76, -2.81, 24.71], [-9.71, -1.44, 26.62], [-3.94, -11.08, 26.74], [-3.72, -9.54, 28.61], [-9.59, -2.66, 28.61], [-2.1, -3.03, 41.15], [-1.73, 0.81, 40.87], [-3.09, -1.15, 40.03], [-6.89, 4.0, 38.95], [-1.08, -0.27, 38.95], [-1.98, -2.92, 36.93], [-1.54, 0.75, 36.91], [-3.03, -1.1, 35.87], [-6.92, 3.97, 34.83], [-1.04, -0.24, 34.83], [-2.01, -2.91, 32.79], [-1.49, 0.73, 32.74], [-2.99, -1.06, 31.71], [-3.01, -3.33, 30.65], [-0.95, -0.28, 30.66], [-7.97, -1.17, 41.15], [-7.6, 2.66, 40.87], [-8.96, 0.71, 40.03], [-4.93, 0.3, 38.95], [-6.95, 1.58, 38.95], [-7.85, -1.07, 36.93], [-7.41, 2.6, 36.91], [-8.9, 0.75, 35.87], [-4.94, 0.3, 34.86], [-6.91, 1.59, 34.84], [-7.98, -1.08, 32.8], [-7.42, 2.55, 32.76], [-9.01, 0.68, 31.71], [-9.22, -1.77, 30.61], [-6.99, 1.37, 30.82], [-4.06, 0.68, 41.15], [-7.6, -6.61, 40.87], [-5.05, 2.56, 40.03], [-4.93, -8.97, 38.95], [-6.95, -7.69, 38.95], [-3.94, 0.79, 36.93], [-7.41, -6.67, 36.91], [-4.99, 2.61, 35.87], [-4.97, -8.99, 34.84], [-6.92, -7.66, 34.84], [-3.89, 0.8, 32.81], [-7.42, -6.65, 32.82], [-4.89, 2.58, 31.65], [-4.97, 0.26, 30.78], [-6.91, -7.43, 30.65], [-4.06, -8.59, 41.15], [-3.69, -4.75, 40.87], [-5.05, -6.71, 40.03], [-8.85, -1.56, 38.95], [-3.03, -5.83, 38.95], [-3.94, -8.48, 36.93], [-3.49, -4.81, 36.91], [-4.99, -6.66, 35.87], [-8.9, -1.56, 34.88], [-3.02, -5.79, 34.82], [-4.01, -8.48, 32.76], [-3.51, -4.78, 32.74], [-5.01, -6.63, 31.7], [-5.02, -8.99, 30.56], [-3.13, -5.73, 30.62], [-9.93, -6.73, 41.15], [-9.56, -2.9, 40.87], [-10.92, -4.85, 40.03], [-6.89, -5.27, 38.95], [-8.9, -3.98, 38.95], [-9.81, -6.63, 36.93], [-9.36, -2.96, 36.91], [-10.86, -4.81, 35.87], [-6.91, -5.27, 34.87], [-8.87, -3.98, 34.87], [-9.83, -6.72, 32.76], [-9.45, -2.95, 32.9], [-10.86, -4.85, 31.69], [-6.81, 3.79, 30.59], [-8.83, -4.03, 31.02], [-6.01, -4.88, 41.15], [-5.65, -1.05, 40.87], [-7.0, -3.0, 40.03], [-2.98, -3.41, 38.95], [-4.99, -2.13, 38.95], [-5.9, -4.77, 36.93], [-5.45, -1.11, 36.91], [-6.95, -2.95, 35.87], [-3.01, -3.42, 34.83], [-4.97, -2.09, 34.84], [-5.89, -4.75, 32.84], [-5.48, -1.07, 32.83], [-6.95, -2.89, 31.81], [-6.94, -5.17, 30.73], [-5.0, -2.02, 30.72]], "relaxed_positions_A": [[-5.87, -1.01, 7.58], [-7.82, -5.39, 6.85], [-7.82, -4.13, 8.97], [-5.86, -2.78, 9.12], [-5.86, -1.41, 11.07], [-7.82, -5.52, 11.01], [-7.82, -4.12, 12.99], [-5.87, -2.78, 12.99], [-5.87, -1.44, 14.95], [-7.82, -5.56, 14.95], [-7.82, -4.12, 16.91], [-5.87, -2.78, 16.91], [-5.87, -1.44, 18.86], [-7.82, -5.56, 18.86], [-7.82, -4.12, 20.82], [-5.87, -2.78, 20.82], [-5.87, -1.44, 22.77], [-7.82, -5.56, 22.77], [-7.78, -4.12, 24.71], [-5.84, -2.8, 24.69], [-5.84, -1.42, 26.59], [-7.76, -5.62, 26.62], [-7.71, -4.18, 28.53], [-5.78, -2.91, 28.41], [-9.78, -6.57, 7.58], [-7.82, 0.17, 6.85], [-7.82, 1.43, 8.97], [-5.86, 2.78, 9.12], [-5.86, 4.15, 11.07], [-7.82, 0.04, 11.01], [-7.82, 1.44, 12.99], [-5.87, 2.78, 12.99], [-5.87, 4.12, 14.95], [-7.82, 0.0, 14.95], [-7.82, 1.44, 16.91], [-5.87, 2.78, 16.91], [-5.87, 4.12, 18.86], [-7.82, 0.0, 18.86], [-7.82, 1.44, 20.82], [-5.87, 2.78, 20.82], [-5.87, 4.12, 22.77], [-7.82, 0.0, 22.77], [-7.83, 1.46, 24.74], [-5.87, 2.79, 24.71], [-9.8, -6.9, 26.58], [-7.77, 0.03, 26.71], [-7.75, 1.78, 28.4], [-5.9, 3.16, 28.63], [-1.96, -1.01, 7.58], [-3.91, -5.39, 6.85], [-3.91, -4.13, 8.97], [-1.95, -2.78, 9.12], [-1.95, -1.41, 11.07], [-3.91, -5.52, 11.01], [-3.91, -4.12, 12.99], [-1.96, -2.78, 12.99], [-1.96, -1.44, 14.95], [-3.91, -5.56, 14.95], [-3.91, -4.12, 16.91], [-1.96, -2.78, 16.91], [-1.96, -1.44, 18.86], [-3.91, -5.56, 18.86], [-3.91, -4.12, 20.82], [-1.96, -2.78, 20.82], [-1.96, -1.44, 22.77], [-3.91, -5.56, 22.77], [-3.88, -4.13, 24.74], [-1.95, -2.73, 24.79], [-2.01, -1.36, 26.8], [-3.89, -5.71, 26.63], [-3.78, -4.12, 28.37], [-1.97, -2.75, 28.71], [-5.87, -6.57, 7.58], [-3.91, 0.17, 6.85], [-3.91, 1.43, 8.97], [-5.86, -8.34, 9.12], [-5.86, -6.97, 11.07], [-3.91, 0.04, 11.01], [-3.91, 1.44, 12.99], [-5.87, -8.34, 12.99], [-5.87, -7.0, 14.95], [-3.91, 0.0, 14.95], [-3.91, 1.44, 16.91], [-5.87, -8.34, 16.91], [-5.87, -7.0, 18.86], [-3.91, 0.0, 18.86], [-3.91, 1.44, 20.82], [-5.87, -8.34, 20.82], [-5.87, -7.0, 22.77], [-3.91, 0.0, 22.77], [-3.92, 1.43, 24.75], [-5.87, -8.36, 24.71], [-5.87, -7.12, 26.73], [-3.97, 0.06, 26.75], [-4.26, 1.38, 28.85], [-5.98, -8.68, 28.53], [-9.78, -1.01, 7.58], [-3.91, -10.95, 6.85], [-3.91, -9.69, 8.97], [-9.78, -2.78, 9.12], [-9.78, -1.41, 11.07], [-3.91, -11.08, 11.01], [-3.91, -9.68, 12.99], [-9.78, -2.78, 12.99], [-9.78, -1.44, 14.95], [0.0, 0.0, 14.95], [-3.91, -9.68, 16.91], [-9.78, -2.78, 16.91], [-9.78, -1.44, 18.86], [0.0, 0.0, 18.86], [-3.91, -9.68, 20.82], [-9.78, -2.78, 20.82], [-9.78, -1.44, 22.77], [0.0, 0.0, 22.77], [-3.92, -9.69, 24.75], [-9.75, -2.81, 24.71], [-9.69, -1.43, 26.62], [-3.92, -11.04, 26.78], [-3.66, -9.51, 28.7], [-9.52, -2.64, 28.6], [-2.15, -3.05, 41.16], [-1.78, 0.78, 40.87], [-3.14, -1.18, 40.04], [-6.93, 3.97, 38.95], [-1.12, -0.3, 38.96], [-2.03, -2.95, 36.93], [-1.58, 0.72, 36.91], [-3.08, -1.13, 35.88], [-6.95, 3.95, 34.84], [-1.08, -0.26, 34.84], [-2.04, -2.92, 32.8], [-1.51, 0.73, 32.73], [-3.02, -1.07, 31.73], [-3.01, -3.33, 30.65], [-1.01, -0.29, 30.65], [-8.01, -1.2, 41.16], [-7.65, 2.63, 40.87], [-9.0, 0.68, 40.04], [-4.98, 0.27, 38.95], [-6.99, 1.55, 38.96], [-7.9, -1.09, 36.93], [-7.45, 2.57, 36.91], [-8.95, 0.73, 35.88], [-4.98, 0.28, 34.87], [-6.96, 1.57, 34.85], [-8.01, -1.11, 32.8], [-7.46, 2.54, 32.76], [-9.04, 0.67, 31.72], [-9.18, -1.77, 30.63], [-7.01, 1.35, 30.84], [-4.1, 0.65, 41.16], [-7.65, -6.63, 40.87], [-5.09, 2.53, 40.04], [-4.98, -9.0, 38.95], [-6.99, -7.72, 38.96], [-3.98, 0.76, 36.93], [-7.45, -6.7, 36.91], [-5.03, 2.58, 35.88], [-5.0, -9.02, 34.84], [-6.96, -7.68, 34.85], [-3.92, 0.79, 32.84], [-7.46, -6.64, 32.81], [-4.92, 2.58, 31.67], [-4.98, 0.26, 30.82], [-6.93, -7.44, 30.66], [-4.1, -8.62, 41.16], [-3.73, -4.78, 40.87], [-5.09, -6.74, 40.04], [-8.89, -1.59, 38.95], [-3.08, -5.86, 38.96], [-3.98, -8.51, 36.93], [-3.54, -4.84, 36.91], [-5.03, -6.69, 35.88], [-8.94, -1.59, 34.9], [-3.06, -5.82, 34.84], [-4.04, -8.49, 32.76], [-3.52, -4.79, 32.74], [-5.04, -6.61, 31.71], [-5.04, -8.97, 30.57], [-3.13, -5.74, 30.63], [-9.97, -6.76, 41.16], [-9.6, -2.93, 40.87], [-10.96, -4.88, 40.04], [-6.93, -5.29, 38.95], [-8.95, -4.01, 38.96], [-9.85, -6.65, 36.93], [-9.41, -2.99, 36.91], [-10.9, -4.83, 35.88], [-6.95, -5.3, 34.88], [-8.91, -4.0, 34.88], [-9.88, -6.73, 32.76], [-9.49, -2.96, 32.91], [-10.92, -4.85, 31.64], [-6.85, 3.78, 30.61], [-8.86, -4.04, 31.04], [-6.06, -4.91, 41.16], [-5.69, -1.07, 40.87], [-7.05, -3.03, 40.04], [-3.02, -3.44, 38.95], [-5.03, -2.16, 38.96], [-5.94, -4.8, 36.93], [-5.49, -1.13, 36.91], [-6.99, -2.98, 35.88], [-3.05, -3.45, 34.85], [-5.01, -2.11, 34.85], [-5.9, -4.75, 32.85], [-5.52, -1.08, 32.83], [-6.94, -2.9, 31.8], [-6.97, -5.17, 30.75], [-5.01, -2.01, 30.69]], "largest_force_eV_per_A": 0.018}, "run_times": ["structure search with the learned potential PET-MAD and D3 (210 atoms): 260 s on 16 vCPUs (Intel Xeon).", "r²SCAN+rVV10 potentials and edges of a bulk crystal in our DFT code (4 atoms): 7 s on 16 vCPUs (Intel Xeon).", "HSE06 band edges of a bulk crystal in our DFT code (4 atoms): 6 s on 16 vCPUs (AMD EPYC).", "r²SCAN+rVV10 relaxation of a slab in our DFT code, 5 runs (90 to 210 atoms): 192 to 1,866 s each on 16 vCPUs (Intel Xeon).", "r²SCAN+rVV10 single point of a slab in our DFT code, 2 runs (210 atoms): 356 to 982 s each on 60 vCPUs (AMD EPYC, Intel Xeon).", "r²SCAN+rVV10 single point of a slab in our DFT code, 3 runs (90 to 120 atoms): 368 to 538 s each on 16 vCPUs (Intel Xeon)."]}